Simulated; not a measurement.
{"formula": "Ag2Cd3(P2O7)2", "space_group": "P-1", "property": "effective masses", "method": {"name": "r²SCAN without spin–orbit coupling or phonons, as the bare bands' conductivity masses, averaged over each edge's carriers at 300 K", "program": "The DFT code and BoltzTraP2 26.3.1", "known_error": "We have no test on bands as narrow as its holes', whose masses depend strongly on the functional, and whose real carriers often hop as small polarons, while in our tests the electrons' masses of 12 semiconductors were 8% off HSE06's."}, "notes": ["A carrier's mass is the harmonic mean over directions.", "The distance to the next band is the least at one k-point, among the states within 0.1 eV of the edge.", "Values are capped at 50 mₑ. A heavier mass is only rough, and the interpolation's noise can make it far too light.", "Coordinates of k are in the reciprocal axes of the conventional cell.", "The remaining notes are on the crystal's structure and ground state.", "r²SCAN puts Cu's and Ag's filled d levels too high, so such a compound's gap is typically 0.8 to 1.5 eV too narrow, and can close."], "structure": {"cell": {"a": 5.698, "b": 7.245, "c": 7.72, "alpha": 76.38, "beta": 82.68, "gamma": 67.44}, "sites": [["Ag", "2i", 0.4201, 0.9913, 0.3405], ["Cd", "1a", 0, 0, 0], ["Cd", "2i", 0.1875, 0.5404, 0.3066], ["P", "2i", 0.1953, 0.7244, 0.6664], ["P", "2i", 0.3495, 0.322, 0.9282], ["O", "2i", 0.0384, 0.6603, 0.5619], ["O", "2i", 0.0559, 0.9259, 0.7231], ["O", "2i", 0.1831, 0.2395, 0.8511], ["O", "2i", 0.2524, 0.5631, 0.8552], ["O", "2i", 0.321, 0.2972, 0.1281], ["O", "2i", 0.3713, 0.7624, 0.1397], ["O", "2i", 0.4508, 0.7056, 0.5671]], "relaxed_in": "r²SCAN", "starting_structure": "a guess, made by putting other elements into another crystal's structure, and relaxing or resizing it with learned potentials"}, "values": {"electron_mass_mₑ": 0.45, "electron_masses_by_direction_mₑ": {"at 9° from [11−1]": 0.42, "at 26° from the normal to the bc plane": 0.45, "at 11° from [1−1−1]": 0.48}, "electron_density_of_states_mass_mₑ": 0.44, "effective_density_of_conduction_states_at_300_K_per_cm3": 7.4e+18, "conduction_bottom_at": "Γ", "distance_to_the_next_conduction_band_eV": 1.93, "hole_mass_mₑ": 5.2, "hole_masses_by_direction_mₑ": {"at 4° from [01−1]": 2.0, "at 8° from [011]": 17, "at 2° from the normal to the bc plane": "over 50"}, "hole_density_of_states_mass_mₑ": 8.7, "effective_density_of_valence_states_at_300_K_per_cm3": 6.5e+20, "valence_top_at": "zone-boundary point k = (0, 0, 0.5)", "distance_to_the_next_valence_band_eV": 0.12}, "ground_state": {"method": "r²SCAN", "program": "dft", "energy_above_hull_meV_per_atom": 0, "magnetic_order": "none"}, "notes_on_the_results": {"notes": ["Holes, whose edge lies at the zone-boundary point k = (0, 0, 0.5): 1.98 mₑ at 4° from [01−1], 17.3 at 8° from [011] and 87 at 2° from the normal to the bc plane, with a harmonic mean of 5.23. Their density-of-states mass, with all bands and valleys, is 8.74 mₑ. At the edge's own wavevector, the next band lies 0.36 eV lower. Among the states within 0.1 eV of the edge, that vertical distance falls to about 0.12 eV."]}, "run_times": {"this_property": ["r²SCAN single point with band energies, 5 runs (23 atoms, 40 k-points): from 17 s (bands at 237 k-points) to 48 s (bands at 320 k-points) on 16 vCPUs (Intel Xeon), summing to 2.3 min.", "BoltzTraP2, band interpolation and Boltzmann transport (23 atoms, 3 bands, 612 irreducible k-points): 9 s on 4 vCPUs (AMD EPYC).", "Together these used 37 vCPU-minutes."]}}